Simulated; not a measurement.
{"material": "R3m NiS(11-20) on Fm-3m MgO(100)", "family": "metals on semiconductors and insulators", "design": {"substrate": "MgO", "film": "NiS", "fit": 1}, "method": "One abrupt interface between two stoichiometric slabs in vacuum, at 0 K, with the film strained to the substrate. Indices are on the axes of each space group's standard setting. Each crystal was relaxed beforehand in r²SCAN+rVV10 in VASP. The learned potential PET-MAD ranked its faces and endings, and with D3 chose the arrangement, and but for magnetic metals and some other magnets set the film's thinning and inner displacements and each slab's far face, which DFT holds as they are. r²SCAN+rVV10 in our DFT code (PAW, 480 eV, dipole correction) relaxed up to 6 Å on each side of the interface, and the same atoms of each slab alone, for up to three pairs of endings. The values are those of the pair with the highest work of separation less the cost of its two cuts, which is the potential's less what the bare slabs gain in DFT. Band edges are those of the unstrained bulk crystals in HSE06, plus any spin–orbit shift from r²SCAN in VASP, lined up by the atoms' potentials in each slab's middle, and followed to the interface along any field there.", "check_against_measurements": {"summary": "The barriers were compared with published measurements on 249 pairs, whatever face was measured and with a pair's two barriers related by its measured gap, and were 0.45 eV off for electrons and 0.53 for holes (root mean square), with the largest misses on wide gaps. Their differences between two substrates under one metal beat predicting none, though for electrons only narrowly without the gaps of over 5 eV, but those between two metals on one substrate didn't: they were 0.44 eV off against 0.38, though 70% of those measured at 0.2 eV or more had the right sign. The works were compared with those of 62 pairs, mostly from liquid drops on ceramics or glass and then raised by 28% (the median by which the solid metals' calculated surface energies exceed their liquids' measured surface tensions), and were 0.76 J/m² too high on average, most of all on nitrides, SiC and diamond, and their differences were worse than predicting none (1.04 against 0.54 J/m²). The dipole is unchecked. Where two metals' barriers were calculated to differ by 0.65 eV or more, the measured difference was typically a third of that, so a ranking of metals is the calculation's, and may not hold in real contacts. The 25 electron barriers that were calculated at 0.6 eV or less, with 1.5 eV or more for holes, were 0.5 eV too low on average. About a fifth of the library was added after this comparison: most of its magnets, ordered alloys and semimetals, every crystal of over 24 atoms, and those with Pr, Nd or a noble gas. Eleven electron barriers with those metals, seven of them Cr's, were then 0.77 eV off, or 0.43 without Cr on BN, which was 2.2 eV too low. Three more were stopped unfinished.", "properties": {"electron barrier": {"bar": "missed, with an error in a change of substrate of 0.63 eV, against a bar of 0.40 and 1.31 for predicting no change", "least_change_taken_as_resolved": "0.65 eV"}, "hole barrier": {"bar": "missed, with an error in a change of substrate of 0.80 eV, against a bar of 0.40 and 1.71 for predicting no change", "least_change_taken_as_resolved": "0.8 eV"}}, "failed": {"a barrier's change between two metals on one substrate": "an error of 0.44 eV, against a bar of 0.40 and 0.38 for predicting no change", "work of separation": "an error in a change of 1.04 J/m², against a bar of 0.45 and 0.54 for predicting no change"}}, "known_limit": "Against measurements of liquid metals on crystals with a gap, this method's works of separation did worse than predicting no change. They are those of ideal, clean faces, and can be many times the measured ones, above all on diamond, SiC and nitrides. Our DFT code often warns that a k-mesh, which is shifted off Γ, lacks the crystal's symmetry. For 107 bulk crystals with that warning, the HSE06 gaps were within 0.1 eV of VASP's. Its effect on the slabs is untested.", "warnings": ["Nothing tests how far the two crystals would react in time, or whether this interface could be grown. Other faces, endings or oxygen contents can give very different values."], "substrate": {"formula": "MgO", "space_group": "Fm-3m", "lattice_lengths_A": [4.185, 4.185, 4.185], "face": "(100)", "cells_in_the_ending": 1, "outer_planes_before_relaxing": "MgO, MgO at 2.1 Å", "on_the_relaxed_bare_face": "each element's outermost atom lies at a depth of 0.0 Å for O and 0.0 Å for Mg", "hse06_gap_eV": 6.69, "r2scan_rvv10_gap_without_spin_orbit_coupling_eV": 5.78, "spin_orbit_coupling_included": false, "bare_ionisation_energy_eV": 6.3, "bare_electron_affinity_eV": -0.39}, "film": {"formula": "NiS", "space_group": "R3m", "lattice_lengths_A": [9.471, 9.471, 3.118], "face": "(11-20)", "cells_in_the_ending": 1, "outer_planes_before_relaxing": "S, Ni at 0.3 Å, NiS at 1.6 Å, Ni at 2.8 Å", "on_the_relaxed_bare_face": "each element's outermost atom lies at a depth of 0.0 Å for S and 0.5 Å for Ni", "note": "The lattice lengths are the unstrained crystal's, and the bare levels the strained film's.", "bare_work_function_eV": 5.38}, "fit": "3 cells of NiS(11-20) on 6 of MgO(100), with [1-102] along [011], in 52.5 Å² and 162 atoms; the film is strained by +3.7% and −0.9% in the plane and −0.7% along its normal", "values": {"electron_barrier_eV": 5.15, "hole_barrier_eV": 1.54, "work_of_separation_J_per_m2": 0.48, "shortest_distance_across_A": 2.72, "interface_dipole_eV": 0.63}, "standard_errors": {}, "definitions": {"electron_barrier_eV": "The substrate's conduction edge less the Fermi level.", "hole_barrier_eV": "The Fermi level less the substrate's valence edge.", "work_of_separation_J_per_m2": "The energy to part the interface into two relaxed slabs, with the film still strained.", "shortest_distance_across_A": "The shortest distance between an atom of the substrate and one of the film.", "interface_dipole_eV": "How far joining raises the film's levels against the substrate's, from where a common vacuum level puts them."}, "search": ["the learned potential PET-MAD, with D3's dispersion, relaxed 30 placings of 3 pairs of endings, and has a work of separation of 0.86 J/m² for this one", "MgO ends, before relaxing and in one cell of its face, in MgO, MgO at 2.1 Å", "NiS ends, before relaxing and in one cell of its face, in S, Ni at 0.3 Å, NiS at 1.6 Å, Ni at 2.8 Å"], "other_endings": ["in the same DFT with NiS ending in NiS, Ni at 1.2 Å, S at 1.6 Å, which ranks 0.14 J/m² behind: electron barrier 5.65 eV, hole barrier 1.04 eV, dipole +0.16 eV and work of separation 0.21 J/m², with a bare work function of 5.41 eV for NiS and S–Mg nearest across (its joined cell's furthest atom, of Ni, moved 1.74 Å; less sure, for a rearranged joined cell and a rearranged bare slab)", "in the same DFT with NiS ending in Ni, S at 0.3 Å, S at 1.9 Å, Ni at 2.2 Å, which ranks 0.23 J/m² behind: electron barrier 5.50 eV, hole barrier 1.19 eV, dipole +0.55 eV and work of separation 0.37 J/m², with a bare work function of 5.66 eV for NiS and S–Mg nearest across (its joined cell's furthest atom, of Ni, moved 1.37 Å; less sure, for a rearranged joined cell and a rearranged bare slab)"], "bonding": "shortest distance across 2.72 Å (S–Mg, the film's atom first); contacts within 1.17 times their covalent radii and 0.7 Å of both atoms' shortest: S–Mg 3.8 per nm² at 2.72–2.80 Å", "structure": {"cell_A": [[-5.918, 0.0, 0.0], [-2.959, -8.877, 0.0], [0.0, 0.0, 46.08]], "symbols": "Mg O Mg O Mg O Mg O Mg O Mg O Mg O Mg O Mg O Mg O Mg O Mg O Mg O Mg O Mg O Mg O Mg O Mg O Mg O Mg O Mg O Mg O Mg O Mg O Mg O Mg O Mg O Mg O Mg O Mg O Mg O Mg O Mg O Mg O Mg O Mg O Mg O Mg O Mg O Mg O Mg O Mg O Mg O Mg O Mg O Mg O Mg O Mg O Mg O Mg O Mg O Mg O Mg O Mg O S Ni Ni S Ni S S Ni Ni S Ni S S Ni Ni S Ni S S Ni Ni S Ni S S Ni Ni S Ni S S Ni Ni S Ni S S Ni Ni S Ni S S Ni Ni S Ni S S Ni Ni S Ni S", "substrate_atoms": 108, "positions_from_the_learned_potential_A": [[-5.92, -5.92, 6.97], [-4.44, -4.44, 6.96], [-4.44, -4.44, 9.06], [-5.92, -5.92, 9.08], [-2.96, -2.96, 11.16], [-4.44, -4.44, 11.17], [-4.44, -4.44, 13.26], [-5.92, -2.96, 13.26], [-5.92, -5.92, 15.35], [-4.44, -4.44, 15.35], [-4.44, -4.44, 17.44], [-2.96, -5.92, 17.44], [-5.91, -5.92, 19.56], [-4.44, -4.44, 19.51], [-4.44, -4.44, 21.67], [-5.91, -5.92, 21.61], [-5.93, -5.92, 23.79], [-4.43, -4.43, 23.74], [-5.92, -2.96, 6.97], [-4.44, -1.48, 6.96], [-4.44, -1.48, 9.06], [-5.92, -2.96, 9.08], [-2.96, -0.0, 11.16], [-4.44, -1.48, 11.17], [-4.44, -1.48, 13.26], [-5.92, -0.0, 13.26], [-5.92, -2.96, 15.35], [-4.44, -1.48, 15.35], [-4.44, -1.48, 17.44], [-2.96, -2.96, 17.44], [-5.91, -2.96, 19.56], [-4.44, -1.48, 19.51], [-4.43, -1.48, 21.67], [-5.91, -2.96, 21.6], [-5.92, -2.96, 23.75], [-4.44, -1.49, 23.72], [-2.96, -5.92, 6.97], [-1.48, -4.44, 6.96], [-1.48, -4.44, 9.06], [-2.96, -5.92, 9.08], [-5.92, -2.96, 11.16], [-1.48, -4.44, 11.17], [-1.48, -4.44, 13.26], [-2.96, -2.96, 13.26], [-2.96, -5.92, 15.35], [-1.48, -4.44, 15.35], [-1.48, -4.44, 17.44], [-5.92, -5.92, 17.44], [-2.96, -5.92, 19.56], [-7.4, -4.44, 19.51], [-7.4, -4.44, 21.65], [-2.96, -5.92, 21.6], [-2.95, -5.92, 23.74], [-1.48, -4.44, 23.66], [-2.96, -2.96, 6.97], [-1.48, -1.48, 6.96], [-1.48, -1.48, 9.06], [-2.96, -2.96, 9.08], [-0.0, -0.0, 11.16], [-1.48, -1.48, 11.17], [-1.48, -1.48, 13.26], [-2.96, -0.0, 13.26], [-2.96, -2.96, 15.35], [-1.48, -1.48, 15.35], [-1.48, -1.48, 17.44], [-5.92, -2.96, 17.44], [-2.96, -2.96, 19.56], [-1.48, -1.48, 19.51], [-1.48, -1.48, 21.65], [-2.96, -2.96, 21.6], [-2.94, -2.96, 23.8], [-1.46, -1.47, 23.67], [-2.96, -0.0, 6.97], [-4.44, -7.4, 6.96], [-4.44, -7.4, 9.06], [-2.96, -0.0, 9.08], [-2.96, -5.92, 11.16], [-4.44, -7.4, 11.17], [-4.44, -7.4, 13.26], [-5.92, -5.92, 13.26], [-5.92, -8.88, 15.35], [-4.44, -7.4, 15.35], [-4.44, -7.4, 17.44], [-0.0, -0.0, 17.44], [-5.92, -8.88, 19.56], [-4.44, -7.4, 19.51], [-4.44, -7.4, 21.66], [-5.92, -8.88, 21.61], [-2.96, -0.0, 23.8], [-4.42, -7.38, 23.71], [-0.0, -0.0, 6.97], [-7.4, -7.4, 6.96], [-7.4, -7.4, 9.06], [-0.0, -0.0, 9.08], [-5.92, -5.92, 11.16], [-7.4, -7.4, 11.17], [-7.4, -7.4, 13.26], [-2.96, -5.92, 13.26], [0.0, 0.0, 15.35], [-7.4, -7.4, 15.35], [-7.4, -7.4, 17.44], [-5.92, -8.88, 17.44], [-8.88, -8.88, 19.56], [-7.4, -7.4, 19.51], [-7.39, -7.4, 21.65], [-5.91, -0.0, 21.6], [-8.87, -8.88, 23.73], [-7.41, -7.41, 23.69], [-6.61, -5.79, 39.12], [-4.67, -6.82, 38.56], [-6.77, -7.43, 37.46], [-3.04, -7.93, 37.57], [-4.75, -6.66, 36.15], [-6.79, -5.85, 35.9], [-8.75, -8.78, 34.34], [-7.69, -6.65, 33.99], [-3.85, -7.41, 32.75], [-7.09, -4.85, 32.75], [-7.69, -6.65, 31.52], [-8.75, -8.78, 31.17], [-6.84, -5.89, 29.6], [-4.8, -6.59, 29.38], [-6.71, -7.49, 28.03], [-2.94, -8.05, 27.81], [-4.57, -6.9, 26.94], [-6.5, -5.85, 26.41], [-5.62, -8.75, 39.12], [-0.72, -0.9, 38.56], [-2.82, -1.51, 37.46], [-5.01, -2.01, 37.57], [-0.81, -0.74, 36.15], [-5.8, -8.81, 35.9], [-4.81, -2.87, 34.34], [-3.74, -0.73, 33.99], [-5.82, -1.5, 32.75], [-6.1, -7.81, 32.75], [-3.74, -0.73, 31.52], [-4.82, -2.88, 31.19], [-5.75, -8.81, 29.63], [-0.76, -0.75, 29.34], [-2.79, -1.56, 28.07], [-4.98, -2.09, 27.98], [-0.67, -1.02, 26.91], [-5.58, -8.83, 26.43], [-1.68, -2.83, 39.12], [-5.66, -3.86, 38.56], [-1.83, -4.47, 37.46], [-4.02, -4.97, 37.57], [-5.74, -3.7, 36.15], [-1.86, -2.89, 35.9], [-3.82, -5.83, 34.34], [-2.75, -3.69, 33.99], [-4.83, -4.45, 32.75], [-2.16, -1.89, 32.75], [-2.75, -3.69, 31.52], [-3.83, -5.82, 31.19], [-1.85, -2.91, 29.62], [-5.76, -3.75, 29.39], [-1.83, -4.51, 28.06], [-3.98, -5.05, 27.89], [-5.62, -3.91, 26.94], [-1.72, -2.93, 26.44]], "relaxed_positions_A": [[-5.92, -5.92, 6.97], [-4.44, -4.44, 6.96], [-4.44, -4.44, 9.06], [-5.92, -5.92, 9.08], [-2.96, -2.96, 11.16], [-4.44, -4.44, 11.17], [-4.44, -4.44, 13.26], [-5.92, -2.96, 13.26], [-5.92, -5.92, 15.35], [-4.44, -4.44, 15.35], [-4.44, -4.44, 17.44], [-2.96, -5.92, 17.44], [-5.92, -5.91, 19.54], [-4.44, -4.43, 19.54], [-4.44, -4.43, 21.65], [-5.91, -5.91, 21.65], [-5.93, -5.91, 23.74], [-4.44, -4.42, 23.8], [-5.92, -2.96, 6.97], [-4.44, -1.48, 6.96], [-4.44, -1.48, 9.06], [-5.92, -2.96, 9.08], [-2.96, -0.0, 11.16], [-4.44, -1.48, 11.17], [-4.44, -1.48, 13.26], [-5.92, 0.0, 13.26], [-5.92, -2.96, 15.35], [-4.44, -1.48, 15.35], [-4.44, -1.48, 17.44], [-2.96, -2.96, 17.44], [-5.92, -2.95, 19.54], [-4.44, -1.47, 19.55], [-4.43, -1.47, 21.65], [-5.91, -2.95, 21.64], [-5.92, -2.94, 23.72], [-4.45, -1.48, 23.76], [-2.96, -5.92, 6.97], [-1.48, -4.44, 6.96], [-1.48, -4.44, 9.06], [-2.96, -5.92, 9.08], [-5.92, -2.96, 11.16], [-1.48, -4.44, 11.17], [-1.48, -4.44, 13.26], [-2.96, -2.96, 13.26], [-2.96, -5.92, 15.35], [-1.48, -4.44, 15.35], [-1.48, -4.44, 17.44], [-5.92, -5.92, 17.44], [-2.96, -5.91, 19.54], [-7.4, -4.44, 19.55], [-7.4, -4.43, 21.64], [-2.97, -5.91, 21.65], [-2.95, -5.9, 23.74], [-1.48, -4.43, 23.73], [-2.96, -2.96, 6.97], [-1.48, -1.48, 6.96], [-1.48, -1.48, 9.06], [-2.96, -2.96, 9.08], [-0.0, -0.0, 11.16], [-1.48, -1.48, 11.17], [-1.48, -1.48, 13.26], [-2.96, 0.0, 13.26], [-2.96, -2.96, 15.35], [-1.48, -1.48, 15.35], [-1.48, -1.48, 17.44], [-5.92, -2.96, 17.44], [-2.96, -2.95, 19.54], [-1.48, -1.48, 19.54], [-1.48, -1.47, 21.64], [-2.96, -2.95, 21.65], [-2.96, -2.95, 23.77], [-1.46, -1.46, 23.75], [-2.96, -0.0, 6.97], [-4.44, -7.4, 6.96], [-4.44, -7.4, 9.06], [-2.96, -0.0, 9.08], [-2.96, -5.92, 11.16], [-4.44, -7.4, 11.17], [-4.44, -7.4, 13.26], [-5.92, -5.92, 13.26], [-5.92, -8.88, 15.35], [-4.44, -7.4, 15.35], [-4.44, -7.4, 17.44], [0.0, 0.0, 17.44], [-5.92, -8.87, 19.54], [-4.44, -7.39, 19.54], [-4.44, -7.39, 21.65], [-5.91, -8.87, 21.65], [-2.97, 0.01, 23.76], [-4.43, -7.37, 23.81], [-0.0, -0.0, 6.97], [-7.4, -7.4, 6.96], [-7.4, -7.4, 9.06], [-0.0, -0.0, 9.08], [-5.92, -5.92, 11.16], [-7.4, -7.4, 11.17], [-7.4, -7.4, 13.26], [-2.96, -5.92, 13.26], [0.0, 0.0, 15.35], [-7.4, -7.4, 15.35], [-7.4, -7.4, 17.44], [-5.92, -8.88, 17.44], [-8.88, -8.87, 19.54], [-7.4, -7.39, 19.55], [-7.39, -7.39, 21.64], [-5.92, 0.01, 21.64], [-8.87, -8.86, 23.72], [-7.41, -7.4, 23.73], [-6.56, -5.85, 39.12], [-4.62, -6.87, 38.56], [-6.72, -7.49, 37.46], [-2.99, -7.99, 37.57], [-4.71, -6.72, 36.15], [-6.74, -5.9, 35.9], [-8.71, -8.84, 34.33], [-7.64, -6.7, 33.99], [-3.8, -7.47, 32.75], [-7.04, -4.9, 32.75], [-7.64, -6.71, 31.52], [-8.7, -8.84, 31.17], [-6.74, -5.91, 29.63], [-4.69, -6.73, 29.32], [-6.72, -7.52, 28.07], [-3.0, -8.03, 27.88], [-4.65, -6.91, 26.88], [-6.64, -5.89, 26.45], [-5.58, -8.81, 39.12], [-0.68, -0.96, 38.56], [-2.78, -1.57, 37.46], [-4.96, -2.07, 37.57], [-0.76, -0.8, 36.15], [-5.76, -8.86, 35.9], [-4.76, -2.92, 34.33], [-3.7, -0.79, 33.99], [-5.77, -1.55, 32.75], [-6.06, -7.86, 32.75], [-3.7, -0.79, 31.52], [-4.76, -2.93, 31.17], [-5.72, -8.86, 29.64], [-0.74, -0.84, 29.34], [-2.79, -1.6, 28.09], [-4.99, -2.1, 27.92], [-0.73, -0.99, 26.91], [-5.68, -8.86, 26.48], [-1.63, -2.89, 39.12], [-5.61, -3.91, 38.56], [-1.79, -4.53, 37.46], [-3.98, -5.03, 37.57], [-5.69, -3.76, 36.15], [-1.81, -2.94, 35.9], [-3.78, -5.88, 34.33], [-2.71, -3.74, 33.99], [-4.79, -4.51, 32.75], [-2.11, -1.94, 32.75], [-2.71, -3.75, 31.52], [-3.78, -5.88, 31.17], [-1.8, -2.95, 29.64], [-5.68, -3.8, 29.34], [-1.81, -4.55, 28.07], [-4.0, -5.07, 27.89], [-5.65, -3.94, 26.9], [-1.74, -2.94, 26.45]], "largest_force_eV_per_A": 0.057}, "run_times": ["structure search with the learned potential PET-MAD and D3 (162 atoms): 212 s on 16 vCPUs (Intel Xeon).", "r²SCAN+rVV10 potentials and edges of a bulk crystal in our DFT code (2 atoms): 6 s on 16 vCPUs (Intel Xeon).", "HSE06 band edges of a bulk crystal in our DFT code (2 atoms): 4 s on 16 vCPUs (AMD EPYC).", "r²SCAN+rVV10 relaxation of a slab in our DFT code, 7 runs (54 to 162 atoms): 54 to 722 s each on 16 vCPUs (AMD EPYC, Intel Xeon).", "r²SCAN+rVV10 single point of a slab in our DFT code, 7 runs (54 to 162 atoms): 48 to 400 s each on 16 vCPUs (AMD EPYC, Intel Xeon)."]}